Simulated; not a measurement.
{"formula": "IrPdP", "space_group": "P4/nmm", "property": "Bader charges", "method": {"name": "r²SCAN, with Bader's analysis of the density", "program": "our DFT code", "known_error": "In our tests on over 100 crystals, our DFT code's and VASP's mean charges of an element differed by 0.01 e in the median, and by about 0.3 e at most, in perchlorates, where our DFT code's match a calculation with all the electrons."}, "notes": ["A Bader charge is not an oxidation state: in a salt it's usually smaller, and in an alloy it also counts how the atoms share the space.", "Our own script averages the atoms' charges, and gives any maximum of the density on a bond between two like atoms of a non-metal or metalloid to those atoms.", "Electrons between the atoms, as in an electride, count as an atom's unless the density has a maximum there.", "The values leave out spin–orbit coupling."], "values": {"mean_charges_e": {"Ir": -0.26, "Pd": 0.06, "P": 0.2}, "mean_basin_volumes_Å3": {"Ir": 15.7, "Pd": 16.5, "P": 12.3}}, "structure": {"origin_choice": 2, "cell": {"a": 3.871, "c": 5.939}, "sites": [["Ir", "2a", 0.75, 0.25, 0], ["Pd", "2c", 0.25, 0.25, 0.3957], ["P", "2c", 0.25, 0.25, 0.7724]], "relaxed_in": "r²SCAN", "starting_structure": "a guess, made by putting other elements into another crystal's structure, and relaxing or resizing it with learned potentials"}, "ground_state": {"method": "r²SCAN", "program": "our DFT code", "energy_above_hull_meV_per_atom": 18, "magnetic_order": "none"}, "run_times": {"this_property": ["Our DFT code, r²SCAN single point with Bader charges (6 atoms, 972 k-points): 17 s on 4 vCPUs (AMD EPYC)."]}}